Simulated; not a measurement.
{"formula": "BaCa4Ge3", "space_group": "P4/mmm", "property": "orbital make-up of the electronic states", "method": {"name": "r²SCAN, with Löwdin's projections of the states", "program": "our DFT code", "known_error": "In our tests on 61 crystals, our DFT code and VASP agreed within 0.05 eV on a centre and 1 point on a share nine times in ten, but another choice of orbitals often changes a share by 10 to 60% of itself, and typically moves a centre by 0.1 eV, or by 0.3 for an early metal's d and 0.7 for a metal's p."}, "notes": ["Our DFT code projects the states on free atoms' orbitals, made orthogonal by Löwdin's method, and our own script averages over energy, so counts and shares are approximate.", "A shell's centre is the mean energy of the middle 80% of its filled states, over all its element's atoms, and its marks are the means around their 10% and 90% points. Its count includes its share of the bonds, so a formally empty shell has one too.", "Energies are from the Fermi level, and states are counted down to −17 eV. A shell may have gaps between its marks, so its centre is a mean and needn't be a level. Weight in a distant band can pull a mark far out, and the centre too.", "Densities of states are of both spins, and are converged to about 5%, except beside narrow peaks and in dips. Those at the Fermi level are averaged over about 0.1 eV, so beside a steep edge they take in its tail.", "The rest of the states lies in shells that aren't named, such as most elements' outer s, or in no orbital, as between the atoms. Most metals' empty p shells aren't projected on, so their neighbours' counts and shares take in part of that weight.", "The empty d shells of Ba and Ca are projected on for the shares, and not for the counts.", "The d shells of Ba and Ca are wide enough to take in part of the neighbours' states, so their weight at the Fermi level can be too high.", "These states are calculated without spin–orbit coupling, which would split Ba 5p."], "structure": {"cell": {"a": 5.047, "c": 9.653}, "sites": [["Ba", "1a", 0, 0, 0], ["Ca", "4i", 0, 0.5, 0.3151], ["Ge", "1b", 0, 0, 0.5], ["Ge", "2h", 0.5, 0.5, 0.1329]], "relaxed_in": "r²SCAN", "starting_structure": "a guess, made by putting other elements into another crystal's structure, and relaxing or resizing it with learned potentials"}, "values": {"filled_shells": {"Ba 5p": {"electrons_per_atom": 6.0, "centre_eV": -14.09, "lower_mark_eV": -14.2, "upper_mark_eV": -14.0}, "Ge 4s": {"electrons_per_atom": 1.6, "centre_eV": -7.88, "lower_mark_eV": -8.9, "upper_mark_eV": -6.0}, "Ge 4p": {"electrons_per_atom": 4.2, "centre_eV": -1.59, "lower_mark_eV": -3.1, "upper_mark_eV": -0.5}}, "states_at_the_fermi_level_per_eV_per_atom": 0.36, "mean_states_per_eV_per_atom_in_ranges_from_the_fermi_level": {"−1.5 to 0 eV": 0.64, "−0.3 to 0 eV": 0.51, "0 to 0.3 eV": 0.32, "0 to 1.5 eV": 0.48}, "shares_at_the_fermi_level_percent": {"Ca 3d": 42, "Ge 4p": 39, "Ba 5d": 6, "Ge 4s": 2, "the rest": 11}, "states_at_the_fermi_level_per_eV_per_atom_of_its_element": {"Ba 5d": 0.19, "Ca 3d": 0.3, "Ge 4s": 0.015, "Ge 4p": 0.38}}, "ground_state": {"method": "r²SCAN", "program": "our DFT code", "energy_above_hull_meV_per_atom": 85, "magnetic_order": "none"}, "notes_on_the_results": {"notes": ["Within 1.5 eV of the Fermi level the density of states, per eV and atom and averaged over about 0.1 eV, is highest (1.39) at −1.35 eV. It stays above half of that from −2.12 to −1.18 eV, which reaches beyond those 1.5 eV. Within 1.5 eV of the Fermi level it is lowest (0.21) at −0.95 eV."]}, "run_times": {"this_property": ["Our DFT code, r²SCAN single point with density of states, 2 runs (8 atoms, 196 k-points, 1,183-point k-mesh for the density of states): 13 to 14 s each on 16 vCPUs (AMD EPYC).", "Of these, the runs added for the analysis of the shells (methods run: r²SCAN) used 3.7 vCPU-minutes.", "Of these, the runs added for the analysis of the Fermi level (methods run: r²SCAN) used 3.5 vCPU-minutes.", "A calculation may also rest on runs that weren't added for it."]}}